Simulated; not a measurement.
{"material": "Cmc2₁ Bi₂SiO₅(100) on R-3 MnTiO₃(01-12)", "family": "junctions of semiconductors and insulators", "design": {"substrate": "MnTiO3", "film": "Bi2SiO5", "fit": 1}, "method": "One abrupt interface between two stoichiometric slabs in vacuum, at 0 K, with the film strained to the substrate. Indices are on the axes of each space group's standard setting. Each crystal was relaxed beforehand in r²SCAN+rVV10 in VASP. The learned potential PET-MAD ranked its faces and endings, and with D3 chose the arrangement, and but for magnetic metals and some other magnets set the film's thinning and inner displacements and each slab's far face, which DFT holds as they are. r²SCAN+rVV10 in our DFT code (PAW, 480 eV, dipole correction) relaxed up to 6 Å on each side of the interface, and the same atoms of each slab alone, for up to three pairs of endings. The values are those of the pair with the highest work of separation less the cost of its two cuts, which is the potential's less what the bare slabs gain in DFT. That pair's bare film is then compared, by its shape, with a table, made once beforehand, of the substrates that this library's calculations relaxed for the same cut of its face. Here the most like of them lies clearly above the lowest in a cell that tiles this one, of those with no more paired anions. So the film is also started from that lowest slab, strained to fit, and relaxed and run in the same way as the search's. It ends 0.25 J/m² lower, so the work of separation, the film's bare levels and the dipole are that film's. The field that carries the film's band edges to the interface in the joined cell is still fitted with the search's own film. Band edges are those of the unstrained bulk crystals in HSE06, plus any spin–orbit shift, lined up by the atoms' potentials in each slab's middle, and followed to the interface along any field there. The spin–orbit shifts of Bi₂SiO₅ are HSE06's own, on that build. They're how far the whole zone's edges move, against the mean potential, when the coupling is turned on.", "check_against_measurements": {"summary": "The valence offsets were compared with published measurements on 103 pairs, whatever face was measured, and the conduction offsets on 40, many of them derived from measured gaps. They were 0.91 and 0.93 eV off (root mean square). Half of the valence offsets were within 0.38 eV, but 19 missed by over 1 eV, and the worst by 3.9 eV. Sorted afterwards, those with a face that is said to be made neutral by a partly filled plane, or with a warning of a field, did no better than predicting no change, and those with a gap of over 6 eV were about 1.2 eV off. The work and the dipole are unchecked. About a fifth of the library was added after this comparison: most of its magnets, ordered alloys and semimetals, every crystal of over 24 atoms, and those with Pr, Nd or a noble gas.", "properties": {"valence offset": {"bar": "missed, with a mean error in a change of 0.92 eV, against a bar of 0.35 and 1.76 for predicting no change", "least_change_taken_as_resolved": "0.95 eV"}, "conduction offset": {"bar": "missed, with a mean error in a change of 0.70 eV, against a bar of 0.35 and 1.42 for predicting no change", "least_change_taken_as_resolved": "0.95 eV"}}}, "known_limit": "Our DFT code often warns that a k-mesh, which is shifted off Γ, lacks the crystal's symmetry. For 107 bulk crystals with that warning, the HSE06 gaps were within 0.1 eV of VASP's. Its effect on the slabs is untested.", "warnings": ["HSE06 can miss a magnet's gap by over 1 eV. It makes those of iron(III)'s and chromium(III)'s oxides too wide, and those of manganese(II)'s compounds too narrow.", "Nothing tests how far the two crystals would react in time, or whether this interface could be grown. Other faces, endings or oxygen contents can give very different values."], "caution": "Some of these results are doubtful; see the notes after them.", "substrate": {"formula": "MnTiO3", "space_group": "R-3", "lattice_lengths_A": [5.113, 5.113, 14.144], "face": "(01-12)", "cells_in_the_ending": 1, "outer_planes_before_relaxing": "O₂, MnTi at 0.4 Å, O₂ at 1.2 Å, MnTiO at 2.1 Å", "on_the_relaxed_bare_face": "each element's outermost atom lies at a depth of 0.0 Å for O, 0.4 Å for Mn and 0.6 Å for Ti", "space_group_note": "The group is that without the spins. The cell was relaxed in a magnetic order of lower symmetry.", "hse06_gap_eV": 3.33, "r2scan_rvv10_gap_without_spin_orbit_coupling_eV": 1.86, "spin_orbit_coupling_included": false, "bare_ionisation_energy_eV": 5.99, "bare_electron_affinity_eV": 2.66}, "film": {"formula": "Bi2SiO5", "space_group": "Cmc2_1", "lattice_lengths_A": [15.134, 5.467, 5.31], "face": "(100)", "cells_in_the_ending": 1, "outer_planes_before_relaxing": "O₂, Bi₂ at 1.3 Å, O₂ at 2.4 Å (the cut goes through a plane of O₄, and leaves it partly filled, with O₂)", "on_the_relaxed_bare_face": "each element's outermost atom lies at a depth of 0.0 Å for O, 0.4 Å for Bi and 3.7 Å for Si", "note": "The lattice lengths are the unstrained crystal's, and the bare levels the strained film's.", "hse06_gap_eV": 3.65, "r2scan_rvv10_gap_without_spin_orbit_coupling_eV": 3.26, "spin_orbit_coupling_included": true, "bare_ionisation_energy_eV": null, "bare_electron_affinity_eV": null}, "fit": "1 cell of Bi₂SiO₅(100) on 1 of MnTiO₃(01-12), with [001] along [2-1-10], in 28.4 Å² and 98 atoms; the film is strained by +1.8% and −3.7% in the plane and +0.5% along its normal", "values": {"valence_offset_eV": -1.08, "conduction_offset_eV": -0.76, "work_of_separation_J_per_m2": 1.66, "shortest_distance_across_A": 1.92, "interface_dipole_eV": null, "alignment": "staggered (type II), with the lower conduction edge in Bi₂SiO₅ and the higher valence edge in MnTiO₃"}, "standard_errors": {}, "definitions": {"valence_offset_eV": "The film's valence edge less the substrate's.", "conduction_offset_eV": "The film's conduction edge less the substrate's.", "work_of_separation_J_per_m2": "The energy to part the interface into two relaxed slabs, with the film still strained.", "shortest_distance_across_A": "The shortest distance between an atom of the substrate and one of the film.", "interface_dipole_eV": "How far joining raises the film's levels against the substrate's, from where a common vacuum level puts them."}, "search": ["the learned potential PET-MAD, with D3's dispersion, relaxed 32 placings, and has a work of separation of 2.06 J/m² for this one, against its own bare slabs", "MnTiO₃ ends, before relaxing and in one cell of its face, in O₂, MnTi at 0.4 Å, O₂ at 1.2 Å, MnTiO at 2.1 Å", "Bi₂SiO₅ ends, before relaxing and in one cell of its face, in O₂, Bi₂ at 1.3 Å, O₂ at 2.4 Å (the cut goes through a plane of O₄, and leaves it partly filled, with O₂)", "the potential has no spin, and was given Mg in place of Mn"], "other_endings": [], "bonding": "shortest distance across 1.92 Å (O–Ti, the film's atom first); contacts within 1.17 times their covalent radii and 0.7 Å of both atoms' shortest: O–Ti 3.5 per nm² at 1.92 Å, O–Mn 3.5 per nm² at 2.10 Å, Bi–O 3.5 per nm² at 2.14 Å", "magnetism": ["bulk MnTiO₃ is antiferromagnetic, with 4.4 µB on Mn, which came lowest from 8 collinear starts in VASP's r²SCAN before it was relaxed, though another nearly ties with it; longer and non-collinear orders weren't tried, and the real crystal's may differ", "in our DFT code's spheres, which differ from VASP's, its magnetic atoms nearest the interface have 4.0 µB on Mn, against 3.9 µB on Mn at the bare face; inside the slab they have 4.0 µB on Mn", "MnTiO₃'s cells are counted as magnetic ones, and its slab's moments needn't cancel", "with spins started as in the bulk, the joined cell has 0.0 µB, and its parts 0.0"], "moments_of_the_structures_atoms_bohr_magnetons": [0.01, -0.01, -3.88, -0.08, 0.01, 0.01, -0.02, 3.96, 0.0, -0.02, -0.0, 0.0, -3.92, -0.02, 0.0, -0.0, 0.01, 4.03, -0.0, 0.0, -0.0, 0.0, -4.04, -0.02, 0.0, -0.0, 0.01, 4.04, -0.0, 0.0, -0.0, 0.0, -4.02, -0.01, 0.0, -0.0, 0.02, 4.0, -0.0, 0.01, -0.0, 0.0, -3.99, 0.01, 0.0, 0.0, 0.06, 3.99, 0.01, 0.01, 0.0, 0.0, -0.0, -0.0, -0.0, -0.0, -0.0, -0.0, -0.0, -0.0, 0.0, 0.0, -0.0, -0.0, 0.0, 0.0, 0.0, 0.0, -0.0, -0.0, 0.0, 0.0, -0.0, -0.0, -0.0, -0.0, 0.0, 0.0, -0.0, -0.0, 0.0, 0.0, 0.0, 0.0, 0.0, 0.0, 0.0, 0.0, 0.0, -0.0, -0.0, 0.0, 0.0, 0.0, 0.0, -0.0, -0.0, 0.03], "structure": {"cell_A": [[5.113, 0.0, 0.0], [0.0, 5.563, 0.0], [0.0, 0.0, 53.76]], "symbols": "O O Mn Ti O O Ti Mn O O O O Mn Ti O O Ti Mn O O O O Mn Ti O O Ti Mn O O O O Mn Ti O O Ti Mn O O O O Mn Ti O O Ti Mn O O O O Bi Bi O O Si Si O O O O Bi Bi O O O O Bi Bi O O Si Si O O O O Bi Bi O O O O Bi Bi O O Si Si O O O O Bi Bi O O", "substrate_atoms": 50, "positions_from_the_learned_potential_A": [[4.37, 4.11, 6.56], [3.49, 1.23, 6.66], [2.69, 3.13, 6.97], [4.89, 0.19, 7.07], [1.07, 1.78, 7.52], [1.59, 4.75, 7.65], [2.42, 0.68, 8.37], [0.05, 3.32, 8.39], [4.23, 5.51, 8.78], [3.27, 2.63, 8.86], [1.83, 0.79, 10.13], [0.87, 3.55, 10.25], [5.11, 5.55, 10.59], [2.56, 2.76, 10.55], [3.56, 4.17, 11.24], [4.11, 1.63, 11.36], [0.0, 3.06, 12.07], [2.56, 0.21, 12.11], [1.68, 2.26, 12.36], [0.68, 4.98, 12.53], [4.43, 3.17, 13.82], [3.43, 0.33, 14.0], [2.56, 2.38, 14.24], [0.0, 5.09, 14.28], [1.0, 0.96, 14.99], [1.56, 3.98, 15.11], [2.56, 5.41, 15.82], [0.0, 2.56, 15.86], [4.24, 4.61, 16.11], [3.24, 1.76, 16.28], [1.88, 5.52, 17.58], [0.88, 2.68, 17.75], [0.0, 4.72, 17.99], [2.56, 1.88, 18.03], [3.56, 3.32, 18.7], [4.12, 0.74, 18.82], [0.0, 2.17, 19.52], [2.55, 4.93, 19.51], [1.69, 1.38, 19.83], [0.71, 4.12, 19.95], [4.42, 2.31, 21.22], [3.41, 5.03, 21.34], [2.55, 1.52, 21.65], [5.1, 4.28, 21.67], [0.97, 0.12, 22.37], [1.54, 3.1, 22.6], [2.59, 4.58, 23.16], [5.08, 1.78, 23.15], [4.19, 3.71, 23.43], [3.29, 0.93, 23.44], [5.06, 0.22, 47.2], [2.5, 4.54, 47.19], [1.75, 0.63, 46.26], [4.31, 4.12, 46.26], [3.69, 0.2, 44.78], [1.13, 4.56, 44.77], [1.43, 3.38, 43.72], [3.99, 1.38, 43.72], [2.88, 2.62, 43.98], [0.33, 2.14, 43.98], [1.36, 3.89, 42.19], [3.91, 0.86, 42.2], [4.1, 3.92, 41.19], [1.54, 0.82, 41.2], [2.75, 5.11, 39.89], [0.19, 5.19, 39.89], [0.19, 2.42, 39.9], [2.75, 2.33, 39.9], [1.54, 3.6, 38.6], [4.1, 1.14, 38.6], [3.82, 3.34, 37.48], [1.26, 1.4, 37.49], [1.38, 0.61, 36.1], [3.94, 4.14, 36.09], [2.8, 5.34, 36.1], [0.24, 4.97, 36.09], [1.26, 1.4, 34.7], [3.82, 3.34, 34.7], [4.1, 1.14, 33.59], [1.54, 3.61, 33.59], [2.75, 2.33, 32.29], [0.19, 2.41, 32.29], [0.19, 5.2, 32.3], [2.75, 5.11, 32.3], [1.54, 0.82, 30.99], [4.1, 3.92, 31.0], [3.82, 0.76, 29.85], [1.42, 3.94, 30.09], [1.43, 3.43, 28.56], [3.98, 1.49, 28.42], [2.89, 2.73, 28.23], [0.34, 2.22, 28.34], [1.12, 4.66, 27.58], [3.74, 0.54, 27.12], [0.01, 4.82, 25.81], [2.54, 1.52, 25.35], [2.15, 4.84, 25.0], [0.39, 1.3, 25.11]], "relaxed_positions_A": [[4.37, 4.11, 6.56], [3.49, 1.23, 6.66], [2.69, 3.13, 6.97], [4.89, 0.19, 7.07], [1.07, 1.78, 7.52], [1.59, 4.75, 7.65], [2.42, 0.68, 8.37], [0.05, 3.32, 8.39], [4.23, 5.51, 8.78], [3.27, 2.63, 8.86], [1.83, 0.79, 10.13], [0.87, 3.55, 10.25], [5.11, 5.55, 10.59], [2.56, 2.76, 10.55], [3.56, 4.17, 11.24], [4.11, 1.63, 11.36], [0.0, 3.06, 12.07], [2.56, 0.21, 12.11], [1.68, 2.26, 12.36], [0.68, 4.98, 12.53], [4.43, 3.17, 13.82], [3.43, 0.33, 14.0], [2.56, 2.38, 14.24], [0.0, 5.09, 14.28], [1.0, 0.96, 14.99], [1.56, 3.98, 15.11], [2.56, 5.41, 15.82], [0.0, 2.56, 15.86], [4.24, 4.61, 16.11], [3.24, 1.76, 16.28], [1.88, 5.52, 17.58], [0.88, 2.68, 17.75], [0.0, 4.72, 17.99], [2.56, 1.88, 18.03], [3.56, 3.31, 18.73], [4.12, 0.77, 18.84], [0.0, 2.2, 19.55], [2.55, 4.91, 19.58], [1.68, 1.39, 19.84], [0.7, 4.11, 20.02], [4.44, 2.33, 21.28], [3.43, 5.02, 21.44], [2.54, 1.57, 21.68], [5.11, 4.25, 21.76], [0.98, 0.11, 22.45], [1.54, 3.14, 22.67], [2.6, 4.61, 23.26], [5.11, 1.75, 23.28], [4.21, 3.75, 23.54], [3.24, 0.96, 23.58], [5.03, 0.2, 47.28], [2.48, 4.52, 47.27], [1.73, 0.62, 46.34], [4.29, 4.11, 46.34], [3.66, 0.19, 44.86], [1.1, 4.55, 44.85], [1.4, 3.36, 43.8], [3.96, 1.37, 43.8], [2.86, 2.6, 44.06], [0.3, 2.13, 44.06], [1.33, 3.88, 42.27], [3.89, 0.85, 42.28], [4.07, 3.9, 41.27], [1.52, 0.81, 41.28], [2.72, 5.1, 39.97], [0.17, 5.18, 39.97], [0.17, 2.4, 39.98], [2.72, 2.32, 39.98], [1.52, 3.59, 38.68], [4.07, 1.13, 38.68], [3.79, 3.33, 37.56], [1.23, 1.39, 37.57], [1.36, 0.59, 36.18], [3.91, 4.12, 36.17], [2.77, 5.32, 36.18], [0.22, 4.96, 36.17], [1.23, 1.39, 34.78], [3.79, 3.33, 34.78], [4.07, 1.12, 33.67], [1.52, 3.59, 33.67], [2.72, 2.31, 32.37], [0.17, 2.4, 32.37], [0.17, 5.19, 32.38], [2.72, 5.1, 32.38], [1.52, 0.81, 31.07], [4.07, 3.91, 31.08], [3.84, 0.76, 29.94], [1.41, 3.9, 30.19], [1.43, 3.42, 28.65], [3.98, 1.48, 28.51], [2.88, 2.71, 28.32], [0.33, 2.22, 28.39], [1.13, 4.67, 27.7], [3.72, 0.5, 27.23], [-0.0, 4.75, 25.93], [2.51, 1.49, 25.52], [2.13, 4.83, 25.11], [0.36, 1.24, 25.28]], "largest_force_eV_per_A": 0.04}, "notes_on_the_results": {"warnings": ["Bi₂SiO₅'s bare levels, and so the dipole, are those of its partly filled plane, and may be far from a real surface's. So may the line-up, where the crystals hardly bond.", "The joined cell has rearranged, moving an atom of O in Bi₂SiO₅ by 1.7 Å, and another search could end elsewhere.", "Alone, the slab of Bi₂SiO₅ has rearranged, moving an atom of Bi by 2.2 Å. Its bare levels are that slab's, and the work is measured against it.", "In the joined cell, through much of the slab of Bi₂SiO₅, some distances between neighbours have changed by about 0.4 Å beyond any strain, so it may no longer have the structure that is named.", "The joined cell is the search's own, and wasn't started again from the lower bare film, so it may not be the lowest. A lower one would have a higher work, and could have another line-up and dipole.", "The comparison with measurements had each search's own bare slabs and joined cell, so it doesn't test a work that is found this way.", "The comparison with measurements had no search of the whole zone, and took every spin–orbit shift from r²SCAN, so it doesn't test how the edges of Bi₂SiO₅ are found here."], "why_null": "Values of bare_ionisation_energy_eV, bare_electron_affinity_eV and interface_dipole_eV that aren't known to be sound are left out."}, "run_times": ["structure search with the learned potential PET-MAD and D3 (98 atoms): 295 s on 16 vCPUs (AMD EPYC).", "r²SCAN+rVV10 potentials and edges of a bulk crystal in our DFT code, 2 runs (10 to 16 atoms): 6 to 14 s each on 16 vCPUs (AMD EPYC).", "HSE06 band edges of a bulk crystal in our DFT code, 2 runs (10 to 16 atoms): 20 to 21 s each on 16 vCPUs (AMD EPYC).", "r²SCAN+rVV10 relaxation of a slab in our DFT code, 3 runs (48 to 98 atoms): 79 to 1,103 s each on 16 vCPUs (Intel Xeon).", "r²SCAN+rVV10 single point of a slab in our DFT code, 3 runs (48 to 98 atoms): 22 to 259 s each on 16 vCPUs (Intel Xeon).", "r²SCAN+rVV10 relaxation of the film that starts from the table's slab in our DFT code (48 atoms): 121 s on 16 vCPUs (Intel Xeon).", "r²SCAN+rVV10 single point of the film that starts from the table's slab in our DFT code (48 atoms): 33 s on 16 vCPUs (Intel Xeon).", "HSE06 band edges of MnTiO₃, at listed points and over the zone, in our DFT code (10 atoms): 72 s on 16 vCPUs (Intel Xeon).", "HSE06 band edges of Bi₂SiO₅, at listed points and over the zone, in our DFT code (16 atoms): 19 s on 16 vCPUs (AMD EPYC).", "HSE06 band edges of Bi₂SiO₅ over the zone, without and with spin–orbit coupling, each started from r²SCAN, in our DFT code (16 atoms): 125 s on 16 vCPUs (Intel Xeon)."]}